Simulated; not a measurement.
{"formula": "AcGeF7", "space_group": "P2_1/m", "property": "effective masses", "method": {"name": "r²SCAN without spin–orbit coupling or phonons, as the bare bands' conductivity masses, averaged over each edge's carriers at 300 K", "program": "The DFT code and BoltzTraP2 26.3.1"}, "notes": ["A carrier's mass is the harmonic mean over directions.", "The distance to the next band is the least at one k-point, among the states within 0.1 eV of the edge.", "Values are capped at 50 mₑ. A heavier mass is only rough, and the interpolation's noise can make it far too light.", "Coordinates of k are in the reciprocal axes of the conventional cell.", "The remaining notes are on the crystal's structure and ground state.", "The gap of a halide in r²SCAN is typically 25 to 35% too narrow, by our tests."], "caution": "Some of these results are doubtful; see the notes after them.", "structure": {"cell": {"a": 6.552, "b": 5.141, "c": 8.306, "beta": 101.94}, "sites": [["Ac", "2e", 0.1679, 0.25, 0.1834], ["Ge", "2e", 0.3026, 0.25, 0.7155], ["F", "2e", 0.2628, 0.25, 0.495], ["F", "2e", 0.3421, 0.25, 0.9379], ["F", "2e", 0.8911, 0.25, 0.9313], ["F", "4f", 0.1054, 0.0058, 0.7062], ["F", "4f", 0.4983, 0.5082, 0.2734]], "relaxed_in": "r²SCAN", "starting_structure": "a guess, made by putting other elements into another crystal's structure, and relaxing or resizing it with learned potentials"}, "values": {"electron_mass_mₑ": 0.62, "electron_masses_by_direction_mₑ": {"at 5° from [10−1]": 0.55, "along b": 0.65, "at 9° from [101]": 0.67}, "electron_density_of_states_mass_mₑ": 0.61, "effective_density_of_conduction_states_at_300_K_per_cm3": 1.2e+19, "conduction_bottom_at": "Γ", "distance_to_the_next_conduction_band_eV": 0.8, "hole_mass_mₑ": 4.3, "hole_masses_by_direction_mₑ": {"along b": 1.5, "at 3° from a": "over 50", "at 3° from the normal to the ab plane": "over 50"}, "hole_density_of_states_mass_mₑ": 13, "effective_density_of_valence_states_at_300_K_per_cm3": 1.1e+21, "valence_top_at": "zone-boundary point k = (0.5, 0, 0)", "distance_to_the_next_valence_band_eV": 0.0}, "ground_state": {"method": "r²SCAN", "program": "dft", "energy_above_hull_meV_per_atom": 0, "magnetic_order": "none"}, "notes_on_the_results": {"notes": ["Holes, whose edge lies at the zone-boundary point k = (0.5, 0, 0): 1.47 mₑ along b, 96 at 3° from a and 520 at 3° from the normal to the ab plane, with a harmonic mean of 4.33. Their density-of-states mass, with all bands and valleys, is 12.8 mₑ. At the edge's own wavevector, the next band lies 0.02 eV lower. Among the states within 0.1 eV of the edge, that vertical distance falls to zero.", "The remaining notes are on the crystal's structure and ground state.", "The crystal's relaxation began in space group P2_1 with 18 atoms in the primitive cell, and ended within 0.03 Å of the higher symmetry of space group P2_1/m."], "on_the_method": {"known_error": "We have no test on bands as narrow as its holes', whose masses depend strongly on the functional, and whose real carriers often hop as small polarons, while in our tests the electrons' masses of 12 semiconductors were 8% off HSE06's."}}, "run_times": {"this_property": ["r²SCAN single point with band energies, 5 runs (18 atoms, 36 k-points): from 21 s (bands at 63 k-points) to 71 s (bands at 294 k-points) on 16 vCPUs (Intel Xeon), summing to 4.2 min.", "r²SCAN single point with band energies (18 atoms, 36 k-points, bands at 1 k-point): 23 s on 4 vCPUs (Intel Xeon).", "BoltzTraP2, band interpolation and Boltzmann transport (18 atoms, 13 bands, 571 irreducible k-points): 7 s on 4 vCPUs (AMD EPYC).", "Together these used 69 vCPU-minutes."]}}